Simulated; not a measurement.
{"formula": "TiNb5Mn6", "space_group": "Immm", "property": "magnetic ground state among collinear orders", "method": {"name": "r²SCAN", "program": "dft", "known_error": "On metals of V to Ni other than oxides and halides in our tests, it told rightly whether a magnet has a net moment or is an antiferromagnet in 82 of 96, made strong magnets' net moments 14% too large on average, and gave moments to 13 of 22 that have no magnetic order. Its competing phases and elements may have used any of our builds. Put on one zero, their energies agreed within 0.13 meV per atom in nine of ten, but about one magnetic run in fifty ended in another state."}, "values": {"magnetic_order": "none", "kind_of_order_is_decided_in_this_method": true, "net_moment_μB_per_formula_unit": 0.0}, "structure": {"cell": {"a": 4.294, "b": 6.072, "c": 12.882}, "sites": [["Ti", "2a", 0, 0, 0], ["Nb", "2d", 0.5, 0, 0.5], ["Nb", "4i", 0, 0, 0.3329], ["Nb", "4j", 0.5, 0, 0.1641], ["Mn", "4h", 0, 0.2501, 0.5], ["Mn", "8l", 0, 0.2499, 0.1666]], "relaxed_in": "r²SCAN", "starting_structure": "a guess, made by putting other elements into another crystal's structure, and relaxing or resizing it with learned potentials"}, "ground_state": {"method": "r²SCAN", "program": "dft", "energy_above_hull_meV_per_atom": 45}, "notes_on_the_results": {"notes": ["No lower state came from starting with parallel or opposed spins."]}}